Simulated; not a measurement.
{"series": "Ordered monolayers: R = octyl; diamond(111), with one H on each top C atom; 4.56 molecules per nm²", "what_changes": "the head", "about": "These values are gathered from the members' own records, and the series may have further members that aren't given here. A pair of members is compared in the methods that have both. The methods disagree on it if two put it in opposite orders, each by more than any stated margin, and it's otherwise too close to tell if one is within that margin. Signs are counted likewise. A percentage is null where the mean size is within the margin. Agreement between methods doesn't show that they're right.", "quantities": [{"quantity": "the energy of the equation, per molecule, in eV", "methods_and_checks": ["Plane-wave PAW DFT in VASP 6.6.1, at 0 K with no vibrations. rev-vdW-DF2 relaxed the structures, and r²SCAN+rVV10, optB88-vdW and BEEF-vdW are single points on those. These calculations missed our marks against measured monolayers, as their changes of work function are off by 69 to 87%, mostly too negative, and their energies are unchecked. A second, harder search of 55 random layers found a packing over 0.1 eV lower for 3 of them, by up to 0.3 eV (16%). It moved their changes of work function, which depend strongly on the packing, by about 0.14 eV (12%) on average, and by up to 1.6 eV."], "members": [{"member": "C–H* + R–CH=CH₂ → C–CH₂CH₂R*", "rev-vdW-DF2": -0.97, "r²SCAN+rVV10": -1.06, "optB88-vdW": -1.25, "BEEF-vdW": -0.41}, {"member": "C–H* + R–C≡CH → C–CH=CHR*", "rev-vdW-DF2": -1.85, "r²SCAN+rVV10": -1.92, "optB88-vdW": -2.1, "BEEF-vdW": -1.42}], "agreement": {"margin": 0.1, "all methods": {"on_each_member's_sign": {"agree": 2, "disagree": 0}, "on_each_pair's_order": {"agree": 1, "disagree": 0}}, "r²SCAN+rVV10 against rev-vdW-DF2": {"on_each_member's_sign": {"agree": 2, "disagree": 0}, "on_each_pair's_order": {"agree": 1, "disagree": 0}, "mean_difference": -0.08, "mean_absolute_difference_as_percent_of_the_mean_size": 5.7, "mean_absolute_difference_in_changes_between_members_as_percent_of_their_mean_size": 2.3}, "optB88-vdW against rev-vdW-DF2": {"on_each_member's_sign": {"agree": 2, "disagree": 0}, "on_each_pair's_order": {"agree": 1, "disagree": 0}, "mean_difference": -0.265, "mean_absolute_difference_as_percent_of_the_mean_size": 18.8, "mean_absolute_difference_in_changes_between_members_as_percent_of_their_mean_size": 3.4}, "BEEF-vdW against rev-vdW-DF2": {"on_each_member's_sign": {"agree": 2, "disagree": 0}, "on_each_pair's_order": {"agree": 1, "disagree": 0}, "mean_difference": 0.495, "mean_absolute_difference_as_percent_of_the_mean_size": 35.1, "mean_absolute_difference_in_changes_between_members_as_percent_of_their_mean_size": 14.8}}}, {"quantity": "the change of work function, in eV", "methods_and_checks": ["Plane-wave PAW DFT in VASP 6.6.1, at 0 K with no vibrations. rev-vdW-DF2 relaxed the structures, and r²SCAN+rVV10, optB88-vdW and BEEF-vdW are single points on those. These calculations missed our marks against measured monolayers, as their changes of work function are off by 69 to 87%, mostly too negative, and their energies are unchecked. A second, harder search of 55 random layers found a packing over 0.1 eV lower for 3 of them, by up to 0.3 eV (16%). It moved their changes of work function, which depend strongly on the packing, by about 0.14 eV (12%) on average, and by up to 1.6 eV."], "members": [{"member": "C–H* + R–CH=CH₂ → C–CH₂CH₂R*", "rev-vdW-DF2": -0.44, "r²SCAN+rVV10": -0.4, "optB88-vdW": -0.42, "BEEF-vdW": -0.42}, {"member": "C–H* + R–C≡CH → C–CH=CHR*", "rev-vdW-DF2": -0.5, "r²SCAN+rVV10": -0.45, "optB88-vdW": -0.47, "BEEF-vdW": -0.47}], "agreement": {"margin": 0.3, "all methods": {"on_each_member's_sign": {"agree": 2, "disagree": 0}, "on_each_pair's_order": {"agree": 0, "disagree": 0, "too_close_to_tell": 1}}, "r²SCAN+rVV10 against rev-vdW-DF2": {"on_each_member's_sign": {"agree": 2, "disagree": 0}, "on_each_pair's_order": {"agree": 0, "disagree": 0, "too_close_to_tell": 1}, "mean_difference": 0.045, "mean_absolute_difference_as_percent_of_the_mean_size": 9.6, "mean_absolute_difference_in_changes_between_members_as_percent_of_their_mean_size": null}, "optB88-vdW against rev-vdW-DF2": {"on_each_member's_sign": {"agree": 2, "disagree": 0}, "on_each_pair's_order": {"agree": 0, "disagree": 0, "too_close_to_tell": 1}, "mean_difference": 0.025, "mean_absolute_difference_as_percent_of_the_mean_size": 5.3, "mean_absolute_difference_in_changes_between_members_as_percent_of_their_mean_size": null}, "BEEF-vdW against rev-vdW-DF2": {"on_each_member's_sign": {"agree": 2, "disagree": 0}, "on_each_pair's_order": {"agree": 0, "disagree": 0, "too_close_to_tell": 1}, "mean_difference": 0.025, "mean_absolute_difference_as_percent_of_the_mean_size": 5.3, "mean_absolute_difference_in_changes_between_members_as_percent_of_their_mean_size": null}}}]}